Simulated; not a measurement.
{"material": "P6₃/mmc Mg(0001) on C2/c CaGa₄O₇(100)", "family": "metals on semiconductors and insulators", "design": {"substrate": "CaGa4O7", "film": "Mg", "fit": 1}, "method": "One abrupt interface between two stoichiometric slabs in vacuum, at 0 K, with the film strained to the substrate. Indices are on the axes of each space group's standard setting. Each crystal was relaxed beforehand in r²SCAN+rVV10 in VASP. The learned potential PET-MAD ranked its faces and endings, and with D3 chose the arrangement, and but for magnetic metals and some other magnets set the film's thinning and inner displacements and each slab's far face, which DFT holds as they are. r²SCAN+rVV10 in our DFT code (PAW, 480 eV, dipole correction) relaxed up to 6 Å on each side of the interface, and the same atoms of each slab alone, for up to three pairs of endings. The values are those of the pair with the highest work of separation less the cost of its two cuts, which is the potential's less what the bare slabs gain in DFT. Band edges are those of the unstrained bulk crystals in HSE06, plus any spin–orbit shift from r²SCAN in VASP, lined up by the atoms' potentials in each slab's middle, and followed to the interface along any field there.", "check_against_measurements": {"summary": "The barriers were compared with published measurements on 249 pairs, whatever face was measured and with a pair's two barriers related by its measured gap, and were 0.45 eV off for electrons and 0.53 for holes (root mean square), with the largest misses on wide gaps. Their differences between two substrates under one metal beat predicting none, though for electrons only narrowly without the gaps of over 5 eV, but those between two metals on one substrate didn't: they were 0.44 eV off against 0.38, though 70% of those measured at 0.2 eV or more had the right sign. The works were compared with those of 62 pairs, mostly from liquid drops on ceramics or glass and then raised by 28% (the median by which the solid metals' calculated surface energies exceed their liquids' measured surface tensions), and were 0.76 J/m² too high on average, most of all on nitrides, SiC and diamond, and their differences were worse than predicting none (1.04 against 0.54 J/m²). The dipole is unchecked. Where two metals' barriers were calculated to differ by 0.65 eV or more, the measured difference was typically a third of that, so a ranking of metals is the calculation's, and may not hold in real contacts. The 25 electron barriers that were calculated at 0.6 eV or less, with 1.5 eV or more for holes, were 0.5 eV too low on average. About a fifth of the library was added after this comparison: most of its magnets, ordered alloys and semimetals, every crystal of over 24 atoms, and those with Pr, Nd or a noble gas. Eleven electron barriers with those metals, seven of them Cr's, were then 0.77 eV off, or 0.43 without Cr on BN, which was 2.2 eV too low. Three more were stopped unfinished.", "properties": {"electron barrier": {"bar": "missed, with an error in a change of substrate of 0.63 eV, against a bar of 0.40 and 1.31 for predicting no change", "least_change_taken_as_resolved": "0.65 eV"}, "hole barrier": {"bar": "missed, with an error in a change of substrate of 0.80 eV, against a bar of 0.40 and 1.71 for predicting no change", "least_change_taken_as_resolved": "0.8 eV"}}, "failed": {"a barrier's change between two metals on one substrate": "an error of 0.44 eV, against a bar of 0.40 and 0.38 for predicting no change", "work of separation": "an error in a change of 1.04 J/m², against a bar of 0.45 and 0.54 for predicting no change"}}, "known_limit": "Against measurements of liquid metals on crystals with a gap, this method's works of separation did worse than predicting no change. They are those of ideal, clean faces, and can be many times the measured ones, above all on diamond, SiC and nitrides.", "warnings": ["Nothing tests how far the two crystals would react in time, or whether this interface could be grown. Other faces, endings or oxygen contents can give very different values."], "caution": "Some of these results are doubtful; see the notes after them.", "substrate": {"formula": "CaGa4O7", "space_group": "C2/c", "lattice_lengths_A": [13.099, 9.117, 5.619], "face": "(100)", "cells_in_the_ending": 1, "outer_planes_before_relaxing": "O₂, Ga₂ at 0.4 Å, Ga₂O₄ at 1.0 Å, Ca₂O₂ at 2.4 Å", "on_the_relaxed_bare_face": "each element's outermost atom lies at a depth of 0.0 Å for O, 0.7 Å for Ga and 2.3 Å for Ca", "hse06_gap_eV": 4.48, "r2scan_rvv10_gap_without_spin_orbit_coupling_eV": 3.27, "spin_orbit_coupling_included": true, "bare_ionisation_energy_eV": 8.28, "bare_electron_affinity_eV": 3.8}, "film": {"formula": "Mg", "space_group": "P6_3/mmc", "lattice_lengths_A": [3.142, 3.142, 5.236], "face": "(0001)", "cells_in_the_ending": 1, "outer_planes_before_relaxing": "Mg, Mg at 2.6 Å", "note": "The lattice lengths are the unstrained crystal's, and the bare levels the strained film's.", "bare_work_function_eV": 3.84}, "fit": "6 cells of Mg(0001) on 1 of CaGa₄O₇(100), with [1-100] along [001], in 51.2 Å² and 102 atoms; the film is strained by +3.2% and −3.3% in the plane and +0.0% along its normal", "values": {"electron_barrier_eV": 0.02, "hole_barrier_eV": 4.46, "work_of_separation_J_per_m2": 1.82, "shortest_distance_across_A": 1.96, "interface_dipole_eV": 0.02}, "standard_errors": {"electron_barrier_eV": 0.2, "hole_barrier_eV": 0.2, "interface_dipole_eV": 0.2}, "definitions": {"electron_barrier_eV": "The substrate's conduction edge less the Fermi level.", "hole_barrier_eV": "The Fermi level less the substrate's valence edge.", "work_of_separation_J_per_m2": "The energy to part the interface into two relaxed slabs, with the film still strained.", "shortest_distance_across_A": "The shortest distance between an atom of the substrate and one of the film.", "interface_dipole_eV": "How far joining raises the film's levels against the substrate's, from where a common vacuum level puts them.", "standard_errors": "Rough allowances for tied endings, a field in a slab, charge in r²SCAN's bands or a semimetal's gap on the k-mesh. They aren't statistical, and leave out the method's own error."}, "search": ["the learned potential PET-MAD, with D3's dispersion, relaxed 48 placings of 3 pairs of endings, and has a work of separation of 2.04 J/m² for this one", "CaGa₄O₇ ends, before relaxing and in one cell of its face, in O₂, Ga₂ at 0.4 Å, Ga₂O₄ at 1.0 Å, Ca₂O₂ at 2.4 Å", "Mg ends, before relaxing and in one cell of its face, in Mg, Mg at 2.6 Å"], "other_endings": ["in the same DFT with CaGa₄O₇ ending in Ca₂O₂, Ga₂O₄ at 1.5 Å, Ga₂ at 2.0 Å, O₂ at 2.4 Å, which ranks 1.01 J/m² behind: electron barrier −0.09 eV, hole barrier 4.58 eV, dipole +2.19 eV and work of separation 0.85 J/m², with a bare ionisation energy of 6.23 eV for CaGa₄O₇ and Mg–O nearest across (its joined cell's furthest atom, of Mg, moved 0.77 Å; less sure, for charge in r²SCAN's own bands and a negative barrier)"], "bonding": "shortest distance across 1.96 Å (Mg–O, the film's atom first); contacts within 1.17 times their covalent radii and 0.7 Å of both atoms' shortest: Mg–O 11.7 per nm² at 1.96–2.13 Å, Mg–Ga 7.8 per nm² at 2.75–2.89 Å", "structure": {"cell_A": [[5.619, 0.0, 0.0], [0.0, 9.117, 0.0], [0.0, 0.0, 43.2]], "symbols": "O O Ga Ga Ga Ga O O O O Ca Ca O O O O O O Ga Ga Ga Ga O O O O Ga Ga Ga Ga O O O O Ca Ca O O O O O O Ga Ga Ga Ga O O O O Ga Ga Ga Ga O O O O Ca Ca O O O O O O Ga Ga Ga Ga O O Mg Mg Mg Mg Mg Mg Mg Mg Mg Mg Mg Mg Mg Mg Mg Mg Mg Mg Mg Mg Mg Mg Mg Mg Mg Mg Mg Mg Mg Mg", "substrate_atoms": 72, "positions_from_the_learned_potential_A": [[2.09, 5.29, 6.71], [4.9, 3.83, 6.71], [0.72, 8.23, 7.4], [3.53, 0.88, 7.41], [0.45, 5.01, 7.38], [3.26, 4.1, 7.38], [2.48, 8.51, 7.53], [5.29, 0.6, 7.52], [5.39, 6.77, 7.58], [2.58, 2.34, 7.58], [0.81, 2.08, 9.04], [3.62, 7.04, 9.05], [0.5, 4.29, 9.14], [3.31, 4.82, 9.14], [4.61, 2.23, 10.41], [1.8, 6.89, 10.41], [2.04, 0.62, 10.42], [4.85, 8.5, 10.42], [4.15, 3.98, 10.52], [1.34, 5.13, 10.52], [3.77, 0.75, 11.05], [0.96, 8.36, 11.05], [2.46, 3.98, 11.46], [5.26, 5.14, 11.46], [3.73, 0.58, 12.92], [0.93, 8.54, 12.92], [2.35, 3.78, 13.33], [5.16, 5.34, 13.33], [2.08, 0.57, 13.83], [4.89, 8.54, 13.83], [4.07, 3.96, 13.92], [1.26, 5.16, 13.92], [1.49, 2.28, 13.92], [4.3, 6.84, 13.92], [2.53, 6.43, 15.36], [5.34, 2.69, 15.36], [2.53, 8.78, 15.36], [5.34, 0.34, 15.36], [0.76, 6.84, 16.8], [3.57, 2.28, 16.8], [3.8, 5.16, 16.8], [0.99, 3.96, 16.8], [0.17, 8.54, 16.89], [2.98, 0.57, 16.89], [5.53, 5.34, 17.39], [2.72, 3.78, 17.39], [4.14, 8.54, 17.79], [1.33, 0.58, 17.79], [5.44, 5.14, 19.28], [2.63, 3.99, 19.29], [3.97, 8.32, 19.62], [1.15, 0.81, 19.62], [3.78, 5.2, 20.1], [0.97, 3.95, 20.12], [0.01, 8.64, 20.34], [2.81, 0.47, 20.32], [3.1, 6.84, 20.24], [0.28, 2.3, 20.2], [4.44, 1.35, 21.77], [1.67, 7.81, 21.82], [4.1, 4.52, 21.84], [1.24, 4.69, 21.83], [2.79, 2.32, 22.98], [0.26, 6.83, 23.4], [0.52, 0.42, 23.1], [3.34, 8.76, 23.14], [2.62, 4.09, 22.95], [5.41, 5.13, 22.97], [2.11, 0.91, 24.02], [4.93, 8.43, 24.1], [0.01, 4.42, 24.69], [2.77, 5.21, 24.37], [3.65, 4.62, 36.49], [4.67, 3.09, 33.88], [3.65, 4.62, 31.29], [4.73, 3.12, 28.63], [3.96, 4.68, 25.82], [3.65, 7.66, 36.49], [4.67, 6.13, 33.88], [3.65, 7.66, 31.29], [4.77, 6.11, 28.61], [3.61, 7.72, 26.41], [0.85, 6.14, 36.49], [1.86, 4.61, 33.88], [0.84, 6.14, 31.29], [1.95, 4.6, 28.44], [1.17, 6.12, 25.13], [3.65, 1.58, 36.49], [4.67, 0.05, 33.88], [3.65, 1.58, 31.29], [4.64, 0.07, 28.86], [3.56, 1.58, 26.36], [0.85, 0.06, 36.49], [1.86, 7.65, 33.88], [0.84, 0.06, 31.29], [1.86, 7.62, 28.78], [0.77, 9.08, 26.39], [0.85, 3.1, 36.49], [1.86, 1.57, 33.88], [0.84, 3.1, 31.29], [1.83, 1.58, 28.81], [0.8, 3.01, 25.9]], "relaxed_positions_A": [[2.09, 5.29, 6.71], [4.9, 3.83, 6.71], [0.72, 8.23, 7.4], [3.53, 0.88, 7.41], [0.45, 5.01, 7.38], [3.26, 4.1, 7.38], [2.48, 8.51, 7.53], [5.29, 0.6, 7.52], [5.39, 6.77, 7.58], [2.58, 2.34, 7.58], [0.81, 2.08, 9.04], [3.62, 7.04, 9.05], [0.5, 4.29, 9.14], [3.31, 4.82, 9.14], [4.61, 2.23, 10.41], [1.8, 6.89, 10.41], [2.04, 0.62, 10.42], [4.85, 8.5, 10.42], [4.15, 3.98, 10.52], [1.34, 5.13, 10.52], [3.77, 0.75, 11.05], [0.96, 8.36, 11.05], [2.46, 3.98, 11.46], [5.26, 5.14, 11.46], [3.73, 0.58, 12.92], [0.93, 8.54, 12.92], [2.35, 3.78, 13.33], [5.16, 5.34, 13.33], [2.08, 0.57, 13.83], [4.89, 8.54, 13.83], [4.07, 3.96, 13.92], [1.26, 5.16, 13.92], [1.49, 2.28, 13.92], [4.3, 6.84, 13.92], [2.53, 6.43, 15.36], [5.34, 2.69, 15.36], [2.53, 8.78, 15.36], [5.34, 0.34, 15.36], [0.76, 6.84, 16.8], [3.57, 2.28, 16.8], [3.8, 5.16, 16.8], [0.99, 3.96, 16.8], [0.17, 8.54, 16.89], [2.98, 0.57, 16.89], [5.53, 5.34, 17.39], [2.72, 3.78, 17.39], [4.14, 8.54, 17.79], [1.33, 0.58, 17.79], [5.44, 5.14, 19.27], [2.63, 3.99, 19.28], [3.98, 8.31, 19.63], [1.17, 0.81, 19.63], [3.79, 5.18, 20.11], [0.98, 3.95, 20.14], [0.03, 8.63, 20.32], [2.83, 0.48, 20.3], [3.11, 6.83, 20.24], [0.28, 2.3, 20.19], [4.46, 1.35, 21.79], [1.69, 7.82, 21.85], [4.12, 4.5, 21.83], [1.27, 4.71, 21.81], [2.76, 2.32, 22.92], [0.26, 6.83, 23.38], [0.54, 0.42, 23.09], [3.37, 8.78, 23.1], [2.63, 4.09, 22.96], [5.43, 5.12, 22.98], [2.13, 0.91, 24.02], [4.95, 8.41, 24.09], [0.0, 4.42, 24.68], [2.76, 5.21, 24.36], [3.64, 4.62, 36.45], [4.65, 3.09, 33.84], [3.64, 4.61, 31.24], [4.7, 3.13, 28.66], [3.94, 4.66, 25.84], [3.64, 7.65, 36.45], [4.65, 6.13, 33.84], [3.64, 7.65, 31.24], [4.75, 6.11, 28.61], [3.62, 7.73, 26.39], [0.83, 6.14, 36.45], [1.84, 4.61, 33.84], [0.83, 6.13, 31.24], [1.93, 4.61, 28.49], [1.17, 6.13, 25.17], [3.64, 1.58, 36.45], [4.65, 0.05, 33.84], [3.64, 1.58, 31.24], [4.61, 0.07, 28.83], [3.54, 1.61, 26.37], [0.83, 0.06, 36.45], [1.84, 7.65, 33.84], [0.83, 0.06, 31.24], [1.83, 7.63, 28.75], [0.77, 9.1, 26.39], [0.83, 3.1, 36.45], [1.84, 1.57, 33.84], [0.83, 3.1, 31.24], [1.81, 1.57, 28.79], [0.77, 3.05, 25.96]], "largest_force_eV_per_A": 0.026}, "notes_on_the_results": {"warnings": ["Alone, the slab of CaGa₄O₇ carries a field, by which its bare levels were moved 0.21 eV.", "The Fermi level has reached r²SCAN's own conduction band, whose carriers hold it back, so the barriers are less sure. The edges are read just behind the relaxed atoms.", "The crystals have begun to react or mix, and the values include that. These atoms have lost at least half of their shortest bonds to their own crystal, and are bonded to the other: 2 O of CaGa₄O₇ (from Ga to Mg)."]}, "run_times": ["structure search with the learned potential PET-MAD and D3 (102 atoms): 426 s on 16 vCPUs (AMD EPYC).", "r²SCAN+rVV10 potentials and edges of a bulk crystal in our DFT code (24 atoms): 10 s on 16 vCPUs (AMD EPYC).", "HSE06 band edges of a bulk crystal in our DFT code (24 atoms): 11 s on 60 vCPUs (AMD EPYC).", "r²SCAN+rVV10 relaxation of a slab in our DFT code, 5 runs (30 to 102 atoms): 39 to 145 s each on 16 vCPUs (AMD EPYC, Intel Xeon).", "r²SCAN+rVV10 single point of a slab in our DFT code, 5 runs (30 to 102 atoms): 19 to 144 s each on 16 vCPUs (AMD EPYC, Intel Xeon)."]}